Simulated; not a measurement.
{"formula": "Rb6CaTe4", "space_group": "P6_3mc", "property": "Bader charges", "method": {"name": "r²SCAN+rVV10, with Bader's analysis of the density", "program": "our DFT code", "known_error": "In our tests on over 100 crystals, our DFT code's and VASP's mean charges of an element differed by 0.01 e in the median, and by about 0.3 e at most, in perchlorates, where our DFT code's match a calculation with all the electrons."}, "notes": ["A Bader charge is not an oxidation state: in a salt it's usually smaller, and in an alloy it also counts how the atoms share the space.", "Our own script averages the atoms' charges, and gives any maximum of the density on a bond between two like atoms of a non-metal or metalloid to those atoms.", "The values leave out spin–orbit coupling.", "The remaining notes are on the crystal's structure and ground state.", "The gap in r²SCAN+rVV10 is typically 20 to 30% too narrow, by our tests.", "With spin–orbit coupling a gap in r²SCAN+rVV10 is usually too narrow, so it needn't be nearer the real one than the gap without."], "values": {"mean_charges_e": {"Rb": 0.77, "Ca": 1.42, "Te": -1.51}, "mean_basin_volumes_Å3": {"Rb": 32.2, "Ca": 16.2, "Te": 66.7}}, "structure": {"cell": {"a": 11.677, "c": 8.559}, "sites": [["Rb", "6c", 0.1484, 0.8516, 0], ["Rb", "6c", 0.4755, 0.5245, 0.3076], ["Ca", "2b", "1/3", "2/3", 0.6843], ["Te", "2b", "1/3", "2/3", 0.039], ["Te", "6c", 0.1897, 0.8103, 0.5822]], "relaxed_in": "r²SCAN+rVV10", "starting_structure": "a guess, made by putting other elements into another crystal's structure, and relaxing or resizing it with learned potentials"}, "ground_state": {"method": "r²SCAN+rVV10", "program": "our DFT code", "energy_above_hull_meV_per_atom": 0, "magnetic_order": "none"}, "notes_on_the_results": {"notes": ["The basins leave out 6% of the cell, where the density is under 0.001 electrons per bohr³."]}, "run_times": {"this_property": ["Our DFT code, r²SCAN+rVV10 single point with Bader charges (22 atoms, 80 k-points): 51 s on 16 vCPUs (Intel Xeon)."]}}